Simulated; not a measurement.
{"material": "Cmcm Hf₃AlN(010) on Fm-3m Li₂Te(110)", "family": "metals on semiconductors and insulators", "design": {"substrate": "Li2Te", "film": "Hf3AlN", "fit": 1}, "method": "One abrupt interface between two stoichiometric slabs in vacuum, at 0 K, with the film strained to the substrate. Indices are on the axes of each space group's standard setting. Each crystal was relaxed beforehand in r²SCAN+rVV10 in VASP. The learned potential PET-MAD ranked its faces and endings, and with D3 chose the arrangement, and but for magnetic metals and some other magnets set the film's thinning and inner displacements and each slab's far face, which DFT holds as they are. r²SCAN+rVV10 in our DFT code (PAW, 480 eV, dipole correction) relaxed up to 6 Å on each side of the interface, and the same atoms of each slab alone, for up to three pairs of endings. The values are those of the pair with the highest work of separation less the cost of its two cuts, which is the potential's less what the bare slabs gain in DFT. Band edges are those of the unstrained bulk crystals in HSE06, plus any spin–orbit shift from r²SCAN in VASP, lined up by the atoms' potentials in each slab's middle, and followed to the interface along any field there.", "check_against_measurements": {"summary": "The barriers were compared with published measurements on 249 pairs, whatever face was measured and with a pair's two barriers related by its measured gap, and were 0.45 eV off for electrons and 0.53 for holes (root mean square), with the largest misses on wide gaps. Their differences between two substrates under one metal beat predicting none, though for electrons only narrowly without the gaps of over 5 eV, but those between two metals on one substrate didn't: they were 0.44 eV off against 0.38, though 70% of those measured at 0.2 eV or more had the right sign. The works were compared with those of 62 pairs, mostly from liquid drops on ceramics or glass and then raised by 28% (the median by which the solid metals' calculated surface energies exceed their liquids' measured surface tensions), and were 0.76 J/m² too high on average, most of all on nitrides, SiC and diamond, and their differences were worse than predicting none (1.04 against 0.54 J/m²). The dipole is unchecked. Where two metals' barriers were calculated to differ by 0.65 eV or more, the measured difference was typically a third of that, so a ranking of metals is the calculation's, and may not hold in real contacts. The 25 electron barriers that were calculated at 0.6 eV or less, with 1.5 eV or more for holes, were 0.5 eV too low on average. About a fifth of the library was added after this comparison: most of its magnets, ordered alloys and semimetals, every crystal of over 24 atoms, and those with Pr, Nd or a noble gas. Eleven electron barriers with those metals, seven of them Cr's, were then 0.77 eV off, or 0.43 without Cr on BN, which was 2.2 eV too low. Three more were stopped unfinished.", "properties": {"electron barrier": {"bar": "missed, with an error in a change of substrate of 0.63 eV, against a bar of 0.40 and 1.31 for predicting no change", "least_change_taken_as_resolved": "0.65 eV"}, "hole barrier": {"bar": "missed, with an error in a change of substrate of 0.80 eV, against a bar of 0.40 and 1.71 for predicting no change", "least_change_taken_as_resolved": "0.8 eV"}}, "failed": {"a barrier's change between two metals on one substrate": "an error of 0.44 eV, against a bar of 0.40 and 0.38 for predicting no change", "work of separation": "an error in a change of 1.04 J/m², against a bar of 0.45 and 0.54 for predicting no change"}}, "known_limit": "Against measurements of liquid metals on crystals with a gap, this method's works of separation did worse than predicting no change. They are those of ideal, clean faces, and can be many times the measured ones, above all on diamond, SiC and nitrides. Our DFT code often warns that a k-mesh, which is shifted off Γ, lacks the crystal's symmetry. For 107 bulk crystals with that warning, the HSE06 gaps were within 0.1 eV of VASP's. Its effect on the slabs is untested.", "warnings": ["Nothing tests how far the two crystals would react in time, or whether this interface could be grown. Other faces, endings or oxygen contents can give very different values."], "substrate": {"formula": "Li2Te", "space_group": "Fm-3m", "lattice_lengths_A": [6.484, 6.484, 6.484], "face": "(110)", "cells_in_the_ending": 1, "outer_planes_before_relaxing": "Li₂Te, Li₂Te at 2.3 Å", "on_the_relaxed_bare_face": "each element's outermost atom lies at a depth of 0.0 Å for Te and 0.2 Å for Li", "hse06_gap_eV": 2.92, "r2scan_rvv10_gap_without_spin_orbit_coupling_eV": 2.86, "spin_orbit_coupling_included": true, "bare_ionisation_energy_eV": 5.32, "bare_electron_affinity_eV": 2.4}, "film": {"formula": "Hf3AlN", "space_group": "Cmcm", "lattice_lengths_A": [3.295, 11.325, 8.834], "face": "(010)", "cells_in_the_ending": 1, "outer_planes_before_relaxing": "Hf₂, Hf at 1.0 Å, N₂ at 1.5 Å, Hf at 1.9 Å", "on_the_relaxed_bare_face": "each element's outermost atom lies at a depth of 0.0 Å for Hf, 1.3 Å for N and 4.2 Å for Al", "note": "The lattice lengths are the unstrained crystal's, and the bare levels the strained film's.", "bare_work_function_eV": 4.26}, "fit": "2 cells of Hf₃AlN(010) on 2 of Li₂Te(110), with [100] along [001], in 59.5 Å² and 108 atoms; the film is strained by +3.8% and −1.6% in the plane and −0.4% along its normal", "values": {"electron_barrier_eV": 1.09, "hole_barrier_eV": 1.83, "work_of_separation_J_per_m2": 1.62, "shortest_distance_across_A": 2.97, "interface_dipole_eV": 0.77}, "standard_errors": {}, "definitions": {"electron_barrier_eV": "The substrate's conduction edge less the Fermi level.", "hole_barrier_eV": "The Fermi level less the substrate's valence edge.", "work_of_separation_J_per_m2": "The energy to part the interface into two relaxed slabs, with the film still strained.", "shortest_distance_across_A": "The shortest distance between an atom of the substrate and one of the film.", "interface_dipole_eV": "How far joining raises the film's levels against the substrate's, from where a common vacuum level puts them."}, "search": ["the learned potential PET-MAD, with D3's dispersion, relaxed 30 placings of 3 pairs of endings, and has a work of separation of 1.74 J/m² for this one", "Li₂Te ends, before relaxing and in one cell of its face, in Li₂Te, Li₂Te at 2.3 Å", "Hf₃AlN ends, before relaxing and in one cell of its face, in Hf₂, Hf at 1.0 Å, N₂ at 1.5 Å, Hf at 1.9 Å"], "other_endings": ["in the same DFT with Hf₃AlN ending in Al, Hf₂ at 1.4 Å, Hf at 2.4 Å, N₂ at 2.9 Å (the cut goes through a plane of Al₂, and leaves it partly filled, with Al), which ranks 0.49 J/m² behind: electron barrier 0.57 eV, hole barrier 2.35 eV, dipole +1.89 eV and work of separation 1.03 J/m², with a bare work function of 4.86 eV for Hf₃AlN and Al–Li nearest across (its joined cell's furthest atom, of Li, moved 2.71 Å; less sure, for a rearranged joined cell)", "in the same DFT with Hf₃AlN ending in Al₂, Hf₂ at 1.4 Å, Hf at 2.4 Å, N₂ at 2.9 Å, which ranks 0.66 J/m² behind: electron barrier 1.14 eV, hole barrier 1.78 eV, dipole +0.66 eV and work of separation 0.98 J/m², with a bare work function of 4.20 eV for Hf₃AlN and Al–Te nearest across (its joined cell's furthest atom, of Te, moved 0.51 Å)"], "bonding": "shortest distance across 2.97 Å (Hf–Te, the film's atom first); contacts within 1.17 times their covalent radii and 0.7 Å of both atoms' shortest: Hf–Te 6.7 per nm² at 2.97–2.98 Å, Hf–Li 20.2 per nm² at 3.19–3.49 Å", "structure": {"cell_A": [[0.0, 6.484, 0.0], [-9.17, 0.0, 0.0], [0.0, 0.0, 48.0]], "symbols": "Li Li Te Li Li Te Li Li Te Li Li Te Li Li Te Li Li Te Li Li Te Li Li Te Li Li Te Li Li Te Li Li Te Li Li Te Li Li Te Li Li Te Li Li Te Li Li Te Al Al Hf Hf Hf N N Hf Hf Hf Al Al Hf Hf Hf N N Hf Hf Hf Al Al Hf Hf Hf N N Hf Hf Hf Al Al Hf Hf Hf N N Hf Hf Hf Al Al Hf Hf Hf N N Hf Hf Hf Al Al Hf Hf Hf N N Hf Hf Hf", "substrate_atoms": 48, "positions_from_the_learned_potential_A": [[-4.58, 4.67, 7.24], [-4.58, 1.81, 7.23], [-2.28, 3.24, 7.06], [-2.29, 1.65, 9.34], [-2.29, 4.84, 9.33], [-4.58, 0.0, 9.32], [-4.58, 4.86, 11.63], [-4.58, 1.62, 11.63], [-2.29, 3.24, 11.63], [-2.29, 1.62, 13.92], [-2.29, 4.86, 13.92], [-4.58, 0.0, 13.92], [-4.58, 4.86, 16.21], [-4.58, 1.62, 16.21], [-2.29, 3.24, 16.21], [-2.29, 1.62, 18.51], [-2.29, 4.86, 18.51], [-4.58, 0.0, 18.51], [-4.63, 4.82, 20.71], [-4.63, 1.68, 20.7], [-2.3, 3.24, 20.68], [-2.31, 1.78, 22.92], [-2.31, 4.66, 22.94], [-4.54, 0.01, 22.97], [-9.16, 4.67, 7.24], [-9.16, 1.81, 7.23], [-6.87, 3.24, 7.06], [-6.88, 1.65, 9.34], [-6.88, 4.84, 9.33], [-9.17, 0.0, 9.32], [0.0, 4.86, 11.63], [0.0, 1.62, 11.63], [-6.88, 3.24, 11.63], [-6.88, 1.62, 13.92], [-6.88, 4.86, 13.92], [0.0, 0.0, 13.92], [0.0, 4.86, 16.21], [0.0, 1.62, 16.21], [-6.88, 3.24, 16.21], [-6.88, 1.62, 18.51], [-6.88, 4.86, 18.51], [0.0, 0.0, 18.51], [-9.14, 4.82, 20.71], [-9.14, 1.68, 20.7], [-6.88, 3.25, 20.93], [-6.9, 1.8, 23.46], [-6.89, 4.7, 23.47], [-0.09, 0.01, 22.97], [-6.89, 0.03, 40.94], [-2.31, 1.66, 40.8], [-4.95, 1.65, 39.59], [-8.84, 1.65, 39.59], [-2.31, 0.03, 38.49], [-4.61, 0.03, 38.13], [-0.01, 0.03, 38.13], [-6.89, 3.27, 37.69], [-4.29, 1.65, 36.66], [-0.33, 1.65, 36.66], [-6.89, 1.66, 35.31], [-2.31, 3.27, 35.29], [-4.92, 0.03, 33.94], [-8.86, 0.04, 33.94], [-2.31, 1.65, 32.9], [-4.6, 1.66, 32.48], [-0.02, 1.65, 32.48], [-6.9, 1.65, 32.06], [-4.28, 3.28, 31.02], [-0.34, 3.27, 31.02], [-6.89, 0.03, 29.67], [-2.31, 1.65, 29.7], [-4.93, 1.65, 28.3], [-8.86, 1.65, 28.3], [-2.31, 0.03, 27.34], [-4.56, 0.03, 26.78], [-0.06, 0.03, 26.78], [-6.9, 3.27, 26.38], [-4.2, 1.68, 25.43], [-0.42, 1.68, 25.43], [-6.89, 3.27, 40.94], [-2.31, 4.9, 40.8], [-4.95, 4.9, 39.59], [-8.84, 4.89, 39.59], [-2.31, 3.27, 38.49], [-4.61, 3.27, 38.13], [-0.01, 3.27, 38.13], [-6.89, 0.03, 37.69], [-4.29, 4.89, 36.66], [-0.33, 4.9, 36.66], [-6.89, 4.9, 35.31], [-2.31, 0.03, 35.29], [-4.92, 3.27, 33.94], [-8.86, 3.28, 33.94], [-2.31, 4.9, 32.9], [-4.6, 4.9, 32.48], [-0.02, 4.89, 32.48], [-6.9, 4.9, 32.06], [-4.28, 0.04, 31.02], [-0.34, 0.02, 31.02], [-6.89, 3.27, 29.67], [-2.31, 4.9, 29.7], [-4.93, 4.9, 28.3], [-8.86, 4.89, 28.3], [-2.31, 3.27, 27.34], [-4.57, 3.27, 26.84], [-0.05, 3.27, 26.84], [-6.9, 0.03, 26.5], [-4.19, 4.87, 25.44], [-0.43, 4.87, 25.43]], "relaxed_positions_A": [[-4.58, 4.67, 7.24], [-4.58, 1.81, 7.23], [-2.28, 3.24, 7.06], [-2.29, 1.65, 9.34], [-2.29, 4.84, 9.33], [-4.58, 0.0, 9.32], [-4.58, 4.86, 11.63], [-4.58, 1.62, 11.63], [-2.29, 3.24, 11.63], [-2.29, 1.62, 13.92], [-2.29, 4.86, 13.92], [-4.58, 0.0, 13.92], [-4.58, 4.86, 16.21], [-4.58, 1.62, 16.21], [-2.29, 3.24, 16.21], [-2.29, 1.62, 18.51], [-2.29, 4.86, 18.51], [-4.58, 0.0, 18.51], [-4.63, 4.83, 20.75], [-4.63, 1.67, 20.75], [-2.3, 3.25, 20.68], [-2.31, 1.72, 22.9], [-2.31, 4.76, 22.91], [-4.55, 0.01, 23.04], [-9.16, 4.67, 7.24], [-9.16, 1.81, 7.23], [-6.87, 3.24, 7.06], [-6.88, 1.65, 9.34], [-6.88, 4.84, 9.33], [-9.17, 0.0, 9.32], [0.0, 4.86, 11.63], [0.0, 1.62, 11.63], [-6.88, 3.24, 11.63], [-6.88, 1.62, 13.92], [-6.88, 4.86, 13.92], [0.0, 0.0, 13.92], [0.0, 4.86, 16.21], [0.0, 1.62, 16.21], [-6.88, 3.24, 16.21], [-6.88, 1.62, 18.51], [-6.88, 4.86, 18.51], [0.0, 0.0, 18.51], [-9.14, 4.83, 20.76], [-9.13, 1.67, 20.75], [-6.88, 3.25, 20.88], [-6.89, 1.82, 23.53], [-6.89, 4.69, 23.53], [-0.07, 0.01, 23.04], [-6.9, 0.02, 40.96], [-2.31, 1.65, 40.82], [-4.95, 1.64, 39.61], [-8.84, 1.64, 39.61], [-2.32, 0.02, 38.51], [-4.61, 0.02, 38.15], [-0.01, 0.02, 38.15], [-6.89, 3.27, 37.71], [-4.29, 1.64, 36.68], [-0.33, 1.64, 36.68], [-6.89, 1.65, 35.33], [-2.31, 3.26, 35.31], [-4.92, 0.02, 33.96], [-8.86, 0.03, 33.96], [-2.31, 1.64, 32.92], [-4.6, 1.65, 32.5], [-0.02, 1.64, 32.5], [-6.9, 1.65, 32.08], [-4.28, 3.27, 31.04], [-0.34, 3.26, 31.04], [-6.9, 0.02, 29.68], [-2.31, 1.63, 29.73], [-4.94, 1.65, 28.33], [-8.85, 1.65, 28.34], [-2.31, 0.02, 27.38], [-4.57, 0.02, 26.81], [-0.05, 0.02, 26.81], [-6.9, 3.26, 26.39], [-4.19, 1.68, 25.49], [-0.43, 1.67, 25.49], [-6.9, 3.26, 40.96], [-2.31, 4.89, 40.82], [-4.95, 4.89, 39.61], [-8.84, 4.88, 39.61], [-2.32, 3.27, 38.51], [-4.61, 3.27, 38.15], [-0.01, 3.26, 38.15], [-6.89, 0.02, 37.71], [-4.29, 4.89, 36.68], [-0.33, 4.89, 36.68], [-6.89, 4.89, 35.33], [-2.31, 0.02, 35.31], [-4.92, 3.27, 33.96], [-8.86, 3.27, 33.96], [-2.31, 4.89, 32.92], [-4.6, 4.89, 32.5], [-0.02, 4.88, 32.5], [-6.9, 4.89, 32.08], [-4.28, 0.03, 31.04], [-0.34, 0.02, 31.04], [-6.9, 3.27, 29.69], [-2.31, 4.9, 29.73], [-4.94, 4.89, 28.34], [-8.85, 4.88, 28.34], [-2.31, 3.27, 27.43], [-4.55, 3.27, 26.88], [-0.07, 3.26, 26.88], [-6.9, 0.02, 26.52], [-4.19, 4.86, 25.49], [-0.43, 4.86, 25.49]], "largest_force_eV_per_A": 0.016}, "run_times": ["structure search with the learned potential PET-MAD and D3 (108 atoms): 185 s on 16 vCPUs (AMD EPYC).", "r²SCAN+rVV10 potentials and edges of a bulk crystal in our DFT code (3 atoms): 5 s on 16 vCPUs (AMD EPYC).", "HSE06 band edges of a bulk crystal in our DFT code (3 atoms): 6 s on 16 vCPUs (Intel Xeon).", "r²SCAN+rVV10 relaxation of a slab in our DFT code, 7 runs (48 to 108 atoms): 34 to 444 s each on 16 vCPUs (Intel Xeon).", "r²SCAN+rVV10 single point of a slab in our DFT code, 7 runs (48 to 108 atoms): 58 to 630 s each on 16 vCPUs (Intel Xeon)."]}